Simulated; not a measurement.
{"formula": "LaIrPdAs2", "space_group": "P4/nmm", "property": "orbital make-up of the electronic states", "method": {"name": "r²SCAN, with Löwdin's projections of the states", "program": "our DFT code", "known_error": "In our tests on 61 crystals, our DFT code and VASP agreed within 0.05 eV on a centre and 1 point on a share nine times in ten, but another choice of orbitals often changes a share by 10 to 60% of itself, and typically moves a centre by 0.1 eV, or by 0.3 for an early metal's d and 0.7 for a metal's p."}, "notes": ["Our DFT code projects the states on free atoms' orbitals, made orthogonal by Löwdin's method, and our own script averages over energy, so counts and shares are approximate.", "A shell's centre is the mean energy of the middle 80% of its filled states, over all its element's atoms, and its marks are the means around their 10% and 90% points. Its count includes its share of the bonds, so a formally empty shell has one too.", "Energies are from the Fermi level, and states are counted down to −12 eV, or −17 for La 5d, As 4s and As 4p. A shell may have gaps between its marks, so its centre is a mean and needn't be a level. Weight in a distant band can pull a mark far out, and the centre too.", "Densities of states are of both spins, and are converged to about 5%, except beside narrow peaks and in dips. Those at the Fermi level are averaged over about 0.1 eV, so beside a steep edge they take in its tail.", "The rest of the states lies in shells that aren't named, such as most elements' outer s, or in no orbital, as between the atoms. Most metals' empty p shells aren't projected on, so their neighbours' counts and shares take in part of that weight.", "The d shell of La is wide enough to take in part of the neighbours' states, so its weight in the filled states and at the Fermi level can be too high.", "The f shell of La is empty in the free atom, so its count is mixed in from other states, and its weight in the filled states and at the Fermi level depends much on the projection.", "These states are calculated without spin–orbit coupling, which would split Ir 5d."], "structure": {"origin_choice": 2, "cell": {"a": 4.426, "c": 9.829}, "sites": [["La", "2c", 0.25, 0.25, 0.2524], ["Ir", "2c", 0.25, 0.25, 0.6094], ["Pd", "2a", 0.75, 0.25, 0], ["As", "2b", 0.75, 0.25, 0.5], ["As", "2c", 0.25, 0.25, 0.8599]], "relaxed_in": "r²SCAN", "starting_structure": "a guess, made by putting other elements into another crystal's structure, and relaxing or resizing it with learned potentials"}, "values": {"filled_shells": {"La 5d": {"electrons_per_atom": 2.1, "centre_eV": -2.8, "lower_mark_eV": null, "upper_mark_eV": -0.5}, "La 4f": {"electrons_per_atom": 0.2, "centre_eV": -1.89, "lower_mark_eV": -5.2, "upper_mark_eV": -0.2}, "Ir 5d": {"electrons_per_atom": 7.9, "centre_eV": -3.33, "lower_mark_eV": -5.8, "upper_mark_eV": -1.3}, "Pd 4d": {"electrons_per_atom": 9.3, "centre_eV": -3.08, "lower_mark_eV": -4.8, "upper_mark_eV": -1.3}, "As 4s": {"electrons_per_atom": 1.5, "centre_eV": -11.81, "lower_mark_eV": -13.1, "upper_mark_eV": -6.7}, "As 4p": {"electrons_per_atom": 3.5, "centre_eV": -4.14, "lower_mark_eV": -6.5, "upper_mark_eV": -0.9}}, "states_at_the_fermi_level_per_eV_per_atom": 0.38, "mean_states_per_eV_per_atom_in_ranges_from_the_fermi_level": {"−1.5 to 0 eV": 0.61, "−0.3 to 0 eV": 0.46, "0 to 0.3 eV": 0.37, "0 to 1.5 eV": 0.29}, "shares_at_the_fermi_level_percent": {"As 4p": 30, "La 5d": 19, "Ir 5d": 18, "Pd 4d": 17, "La 4f": 5, "As 4s": 5, "the rest": 7}, "states_at_the_fermi_level_per_eV_per_atom_of_its_element": {"La 5d": 0.36, "La 4f": 0.093, "Ir 5d": 0.35, "Pd 4d": 0.32, "As 4s": 0.043, "As 4p": 0.28}}, "ground_state": {"method": "r²SCAN", "program": "our DFT code", "energy_above_hull_meV_per_atom": 0, "magnetic_order": "none"}, "notes_on_the_results": {"notes": ["Part of La 5d lies far down, among the s bands, which pull its lower mark down to −8.9 eV, so that isn't given as a value.", "Within 1.5 eV of the Fermi level the density of states, per eV and atom and averaged over about 0.1 eV, is highest (0.80) at the lower end of that range. Within 1.5 eV of the Fermi level it is lowest (0.22) at +0.80 eV."]}, "run_times": {"this_property": ["Our DFT code, r²SCAN single point with density of states (10 atoms, 256 k-points, 1,575-point k-mesh for the density of states): 16 s on 16 vCPUs (AMD EPYC)."]}}